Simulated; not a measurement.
{"material": "Cmcm Sr₂Ta₂O₇(010) on C2/m Sb₂AsS₂(20-1)", "family": "junctions of semiconductors and insulators", "design": {"substrate": "Sb2AsS2", "film": "Sr2Ta2O7", "fit": 1}, "method": "One abrupt interface between two stoichiometric slabs in vacuum, at 0 K, with the film strained to the substrate. Indices are on the axes of each space group's standard setting. Each crystal was relaxed beforehand in r²SCAN+rVV10 in VASP. The learned potential PET-MAD ranked its faces and endings, and with D3 chose the arrangement, and but for magnetic metals and some other magnets set the film's thinning and inner displacements and each slab's far face, which DFT holds as they are. r²SCAN+rVV10 in our DFT code (PAW, 480 eV, dipole correction) relaxed up to 6 Å on each side of the interface, and the same atoms of each slab alone, for up to three pairs of endings. The values are those of the pair with the highest work of separation less the cost of its two cuts, which is the potential's less what the bare slabs gain in DFT. Band edges are those of the unstrained bulk crystals in HSE06, plus any spin–orbit shift from r²SCAN in VASP, lined up by the atoms' potentials in each slab's middle, and followed to the interface along any field there.", "check_against_measurements": {"summary": "The valence offsets were compared with published measurements on 103 pairs, whatever face was measured, and the conduction offsets on 40, many of them derived from measured gaps. They were 0.91 and 0.93 eV off (root mean square). Half of the valence offsets were within 0.38 eV, but 19 missed by over 1 eV, and the worst by 3.9 eV. Sorted afterwards, those with a face that is said to be made neutral by a partly filled plane, or with a warning of a field, did no better than predicting no change, and those with a gap of over 6 eV were about 1.2 eV off. The work and the dipole are unchecked. About a fifth of the library was added after this comparison: most of its magnets, ordered alloys and semimetals, every crystal of over 24 atoms, and those with Pr, Nd or a noble gas.", "properties": {"valence offset": {"bar": "missed, with a mean error in a change of 0.92 eV, against a bar of 0.35 and 1.76 for predicting no change", "least_change_taken_as_resolved": "0.95 eV"}, "conduction offset": {"bar": "missed, with a mean error in a change of 0.70 eV, against a bar of 0.35 and 1.42 for predicting no change", "least_change_taken_as_resolved": "0.95 eV"}}}, "known_limit": "Our DFT code often warns that a k-mesh, which is shifted off Γ, lacks the crystal's symmetry. For 107 bulk crystals with that warning, the HSE06 gaps were within 0.1 eV of VASP's. Its effect on the slabs is untested.", "warnings": ["Nothing tests how far the two crystals would react in time, or whether this interface could be grown. Other faces, endings or oxygen contents can give very different values."], "substrate": {"formula": "Sb2AsS2", "space_group": "C2/m", "lattice_lengths_A": [10.871, 3.943, 12.561], "face": "(20-1)", "cells_in_the_ending": 1, "outer_planes_before_relaxing": "Sb₂AsS, S at 0.5 Å, SbAsS₂ at 2.6 Å, Sb at 2.9 Å", "on_the_relaxed_bare_face": "each element's outermost atom lies at a depth of 0.0 Å for Sb, 0.2 Å for As and 0.2 Å for S", "hse06_gap_eV": 0.61, "r2scan_rvv10_gap_without_spin_orbit_coupling_eV": 0.35, "spin_orbit_coupling_included": true, "bare_ionisation_energy_eV": 4.53, "bare_electron_affinity_eV": 3.92}, "film": {"formula": "Sr2Ta2O7", "space_group": "Cmcm", "lattice_lengths_A": [3.955, 27.185, 5.689], "face": "(010)", "cells_in_the_ending": 1, "outer_planes_before_relaxing": "SrO₂, TaO at 1.6 Å", "on_the_relaxed_bare_face": "each element's outermost atom lies at a depth of 0.0 Å for O, 0.5 Å for Sr and 1.2 Å for Ta", "note": "The lattice lengths are the unstrained crystal's, and the bare levels the strained film's.", "hse06_gap_eV": 4.36, "r2scan_rvv10_gap_without_spin_orbit_coupling_eV": 3.43, "spin_orbit_coupling_included": true, "bare_ionisation_energy_eV": 7.58, "bare_electron_affinity_eV": 3.22}, "fit": "4 cells of Sr₂Ta₂O₇(010) on 2 of Sb₂AsS₂(20-1), with [100] along [010], in 90.2 Å² and 276 atoms; the film is strained by +0.5% and −0.3% in the plane and +0.1% along its normal", "values": {"valence_offset_eV": -2.57, "conduction_offset_eV": 1.18, "work_of_separation_J_per_m2": 0.51, "shortest_distance_across_A": 2.99, "interface_dipole_eV": 0.49, "alignment": "straddling (type I), with the lower conduction edge in Sb₂AsS₂ and the higher valence edge in Sb₂AsS₂"}, "standard_errors": {}, "definitions": {"valence_offset_eV": "The film's valence edge less the substrate's.", "conduction_offset_eV": "The film's conduction edge less the substrate's.", "work_of_separation_J_per_m2": "The energy to part the interface into two relaxed slabs, with the film still strained.", "shortest_distance_across_A": "The shortest distance between an atom of the substrate and one of the film.", "interface_dipole_eV": "How far joining raises the film's levels against the substrate's, from where a common vacuum level puts them."}, "search": ["the learned potential PET-MAD, with D3's dispersion, relaxed 32 placings, and has a work of separation of 0.52 J/m² for this one", "Sb₂AsS₂ ends, before relaxing and in one cell of its face, in Sb₂AsS, S at 0.5 Å, SbAsS₂ at 2.6 Å, Sb at 2.9 Å", "Sr₂Ta₂O₇ ends, before relaxing and in one cell of its face, in SrO₂, TaO at 1.6 Å"], "other_endings": [], "bonding": "shortest distance across 2.99 Å (O–Sb, the film's atom first); contacts within 1.17 times their covalent radii and 0.7 Å of both atoms' shortest: Sr–S 2.2 per nm² at 3.17 Å, Sr–As 2.2 per nm² at 3.26 Å", "structure": {"cell_A": [[3.943, 0.0, 0.0], [0.0, 22.874, 0.0], [0.0, 0.0, 67.2]], "symbols": "Sb S As Sb S S Sb As S Sb Sb S As Sb S S Sb As S Sb Sb S As Sb S S Sb As S Sb Sb S As Sb S S Sb As S Sb Sb S As Sb S S Sb As S Sb Sb S As Sb S S Sb As S Sb Sb S As Sb S S Sb As S Sb Sb S As Sb S S Sb As S Sb Sb S As Sb S S Sb As S Sb Sb S As Sb S S Sb As S Sb Sr O O Ta O O O Ta Sr O O O O Sr Ta O O O Ta O O Sr Sr O O Ta O O O Ta Sr O O O O Sr Ta O O O Ta O O Sr Sr O O Ta O O O Ta Sr O O O O Sr Ta O O O Ta O O Sr Sr O O Ta O O O Ta Sr O O O O Sr Ta O O O Ta O O Sr Sr O O Ta O O O Ta Sr O O O O Sr Ta O O O Ta O O Sr Sr O O Ta O O O Ta Sr O O O O Sr Ta O O O Ta O O Sr Sr O O Ta O O O Ta Sr O O O O Sr Ta O O O Ta O O Sr Sr O O Ta O O O Ta Sr O O O O Sr Ta O O O Ta O O Sr", "substrate_atoms": 100, "positions_from_the_learned_potential_A": [[1.97, 3.24, 7.63], [0.0, 0.34, 7.81], [3.94, 5.05, 7.83], [0.0, 9.79, 7.83], [1.97, 7.94, 8.07], [1.97, 2.51, 9.98], [3.94, 0.66, 10.22], [3.94, 5.41, 10.22], [0.0, 10.1, 10.25], [1.97, 7.23, 10.45], [0.0, 3.34, 13.0], [1.97, 0.44, 13.24], [1.97, 5.16, 13.25], [1.97, 9.87, 13.26], [3.94, 8.03, 13.52], [3.94, 2.62, 15.4], [1.97, 0.78, 15.66], [1.97, 5.49, 15.67], [1.97, 10.21, 15.68], [3.94, 7.31, 15.92], [1.97, 3.45, 18.44], [0.0, 0.55, 18.68], [3.94, 5.27, 18.69], [3.94, 9.98, 18.7], [1.97, 8.14, 18.95], [1.97, 2.74, 20.84], [3.94, 0.89, 21.1], [3.94, 5.6, 21.1], [3.94, 10.32, 21.12], [1.97, 7.43, 21.35], [0.0, 3.56, 23.87], [1.97, 0.66, 24.11], [1.97, 5.38, 24.12], [1.97, 10.1, 24.13], [3.94, 8.25, 24.39], [3.94, 2.85, 26.27], [1.97, 1.0, 26.53], [1.97, 5.72, 26.54], [1.97, 10.43, 26.55], [3.94, 7.54, 26.79], [1.96, 3.7, 29.31], [3.84, 0.83, 29.62], [0.0, 5.52, 29.49], [0.24, 10.3, 29.57], [2.07, 8.43, 29.76], [1.89, 3.0, 31.72], [3.64, 1.09, 32.06], [0.02, 5.94, 31.86], [0.11, 10.55, 32.02], [2.01, 7.74, 32.13], [3.94, 14.67, 7.63], [1.97, 11.78, 7.81], [1.97, 16.48, 7.83], [1.97, 21.23, 7.83], [0.0, 19.38, 8.07], [0.0, 13.94, 9.98], [1.97, 12.09, 10.22], [1.97, 16.85, 10.22], [1.98, 21.53, 10.25], [3.94, 18.67, 10.45], [1.97, 14.77, 13.0], [0.0, 11.88, 13.24], [3.94, 16.59, 13.25], [3.94, 21.31, 13.26], [1.97, 19.46, 13.52], [1.97, 14.06, 15.4], [3.94, 12.22, 15.66], [3.94, 16.93, 15.67], [3.94, 21.65, 15.68], [1.97, 18.75, 15.92], [0.0, 14.88, 18.44], [1.97, 11.99, 18.68], [1.97, 16.71, 18.69], [1.97, 21.42, 18.7], [3.94, 19.57, 18.95], [3.94, 14.17, 20.84], [1.97, 12.33, 21.1], [1.97, 17.04, 21.1], [1.97, 21.76, 21.12], [3.94, 18.86, 21.35], [1.97, 15.0, 23.87], [0.0, 12.1, 24.11], [3.94, 16.82, 24.12], [3.94, 21.53, 24.13], [1.97, 19.69, 24.39], [1.97, 14.29, 26.27], [3.94, 12.44, 26.53], [3.94, 17.15, 26.54], [3.94, 21.87, 26.55], [1.97, 18.98, 26.79], [0.02, 15.14, 29.3], [2.09, 12.27, 29.62], [1.98, 16.96, 29.48], [1.76, 21.74, 29.57], [3.86, 19.86, 29.77], [0.1, 14.44, 31.72], [2.3, 12.53, 32.06], [1.96, 17.36, 31.85], [1.89, 21.99, 32.02], [3.92, 19.17, 32.13], [2.96, 1.3, 59.06], [0.99, 2.71, 59.55], [0.99, 5.61, 59.57], [0.99, 4.17, 58.45], [2.96, 4.17, 58.08], [0.99, 2.77, 56.72], [0.98, 5.59, 56.73], [0.99, 1.32, 55.5], [2.96, 4.18, 55.48], [2.96, 1.32, 55.28], [0.98, 2.75, 54.01], [0.99, 5.6, 54.01], [2.96, 4.17, 52.73], [2.96, 1.32, 52.56], [0.99, 4.17, 52.51], [0.99, 2.71, 51.3], [0.99, 22.79, 51.3], [2.96, 1.32, 49.95], [0.99, 1.32, 49.66], [0.99, 2.66, 48.38], [0.99, 22.84, 48.38], [2.96, 4.17, 48.21], [0.99, 1.31, 46.2], [2.96, 2.82, 46.03], [2.96, 5.52, 46.03], [2.96, 4.17, 44.75], [0.99, 4.18, 44.46], [2.96, 2.78, 43.12], [2.96, 5.57, 43.12], [2.96, 1.32, 41.9], [0.99, 4.17, 41.85], [0.99, 1.32, 41.68], [2.96, 2.75, 40.41], [2.96, 5.6, 40.4], [0.99, 4.17, 39.12], [0.99, 1.33, 38.95], [2.96, 4.18, 38.9], [2.96, 2.66, 37.74], [2.96, 22.74, 37.63], [1.0, 1.29, 36.32], [2.96, 1.41, 35.99], [2.98, 2.82, 34.82], [2.98, 22.86, 34.81], [0.99, 4.26, 34.46], [2.96, 18.45, 59.06], [0.99, 19.87, 59.55], [0.99, 22.76, 59.57], [0.99, 21.32, 58.45], [2.96, 21.33, 58.08], [0.99, 19.92, 56.72], [0.98, 22.74, 56.73], [0.99, 18.47, 55.5], [2.96, 21.33, 55.48], [2.96, 18.47, 55.28], [0.98, 19.9, 54.01], [0.99, 22.76, 54.01], [2.96, 21.33, 52.73], [2.96, 18.47, 52.56], [0.99, 21.33, 52.51], [0.99, 19.87, 51.3], [0.99, 17.08, 51.3], [2.96, 18.47, 49.95], [0.99, 18.47, 49.66], [0.99, 19.82, 48.38], [0.99, 17.12, 48.38], [2.96, 21.33, 48.21], [0.99, 18.47, 46.2], [2.96, 19.98, 46.03], [2.96, 22.68, 46.03], [2.96, 21.33, 44.75], [0.99, 21.33, 44.46], [2.96, 19.93, 43.12], [2.96, 22.73, 43.12], [2.96, 18.47, 41.9], [0.99, 21.33, 41.85], [0.99, 18.47, 41.68], [2.96, 19.9, 40.41], [2.96, 22.76, 40.4], [0.99, 21.34, 39.11], [0.99, 18.47, 38.95], [2.96, 21.33, 38.91], [2.96, 19.85, 37.74], [2.95, 17.08, 37.7], [0.99, 18.51, 36.35], [2.96, 18.49, 36.02], [2.95, 19.99, 34.96], [2.98, 17.15, 34.75], [0.99, 21.43, 35.38], [2.96, 12.74, 59.06], [0.99, 14.15, 59.55], [0.99, 17.05, 59.57], [0.99, 15.6, 58.45], [2.96, 15.61, 58.08], [0.99, 14.21, 56.72], [0.98, 17.02, 56.73], [0.99, 12.75, 55.5], [2.96, 15.61, 55.48], [2.96, 12.75, 55.28], [0.98, 14.19, 54.01], [0.99, 17.04, 54.01], [2.96, 15.61, 52.73], [2.96, 12.75, 52.56], [0.99, 15.61, 52.51], [0.99, 14.15, 51.3], [0.99, 11.36, 51.3], [2.96, 12.75, 49.95], [0.99, 12.75, 49.66], [0.99, 14.1, 48.38], [0.99, 11.4, 48.38], [2.96, 15.61, 48.21], [0.99, 12.75, 46.2], [2.96, 14.26, 46.03], [2.96, 16.96, 46.03], [2.96, 15.61, 44.75], [0.99, 15.61, 44.46], [2.96, 14.21, 43.12], [2.96, 17.01, 43.12], [2.96, 12.75, 41.9], [0.99, 15.61, 41.85], [0.99, 12.75, 41.68], [2.96, 14.19, 40.41], [2.96, 17.04, 40.4], [0.99, 15.61, 39.12], [0.98, 12.77, 38.95], [2.96, 15.62, 38.9], [2.95, 14.1, 37.73], [2.95, 11.3, 37.63], [0.97, 12.73, 36.32], [2.95, 12.84, 35.99], [2.94, 14.25, 34.82], [2.94, 11.42, 34.81], [0.98, 15.7, 34.47], [2.96, 7.02, 59.06], [0.99, 8.43, 59.55], [0.99, 11.33, 59.57], [0.99, 9.88, 58.45], [2.96, 9.89, 58.08], [0.99, 8.49, 56.72], [0.98, 11.31, 56.73], [0.99, 7.03, 55.5], [2.96, 9.89, 55.48], [2.96, 7.03, 55.28], [0.98, 8.47, 54.01], [0.99, 11.32, 54.01], [2.96, 9.89, 52.73], [2.96, 7.03, 52.56], [0.99, 9.89, 52.51], [0.99, 8.43, 51.3], [0.99, 5.64, 51.3], [2.96, 7.04, 49.95], [0.99, 7.03, 49.66], [0.99, 8.38, 48.38], [0.99, 5.68, 48.38], [2.96, 9.89, 48.21], [0.99, 7.03, 46.2], [2.96, 8.54, 46.03], [2.96, 11.24, 46.03], [2.96, 9.89, 44.75], [0.99, 9.89, 44.46], [2.96, 8.5, 43.12], [2.96, 11.29, 43.12], [2.96, 7.03, 41.9], [0.99, 9.89, 41.85], [0.99, 7.03, 41.68], [2.96, 8.47, 40.41], [2.96, 11.32, 40.4], [0.98, 9.91, 39.11], [0.99, 7.03, 38.95], [2.96, 9.9, 38.91], [2.95, 8.41, 37.74], [2.96, 5.65, 37.7], [0.99, 7.07, 36.34], [2.96, 7.05, 36.02], [2.97, 8.55, 34.96], [2.93, 5.71, 34.75], [0.98, 9.99, 35.39]], "relaxed_positions_A": [[1.97, 3.24, 7.63], [0.0, 0.34, 7.81], [3.94, 5.05, 7.83], [0.0, 9.79, 7.83], [1.97, 7.94, 8.07], [1.97, 2.51, 9.98], [3.94, 0.66, 10.22], [3.94, 5.41, 10.22], [0.0, 10.1, 10.25], [1.97, 7.23, 10.45], [0.0, 3.34, 13.0], [1.97, 0.44, 13.24], [1.97, 5.16, 13.25], [1.97, 9.87, 13.26], [3.94, 8.03, 13.52], [3.94, 2.62, 15.4], [1.97, 0.78, 15.66], [1.97, 5.49, 15.67], [1.97, 10.21, 15.68], [3.94, 7.31, 15.92], [1.97, 3.45, 18.44], [0.0, 0.55, 18.68], [3.94, 5.27, 18.69], [3.94, 9.98, 18.7], [1.97, 8.14, 18.95], [1.97, 2.74, 20.84], [3.94, 0.89, 21.1], [3.94, 5.6, 21.1], [3.94, 10.32, 21.12], [1.97, 7.43, 21.35], [0.0, 3.56, 23.87], [1.97, 0.66, 24.11], [1.97, 5.38, 24.12], [1.97, 10.1, 24.13], [3.94, 8.25, 24.39], [3.94, 2.85, 26.27], [1.97, 1.0, 26.53], [1.97, 5.72, 26.54], [1.97, 10.43, 26.55], [3.94, 7.54, 26.79], [1.97, 3.69, 29.34], [3.84, 0.83, 29.67], [0.02, 5.51, 29.5], [0.21, 10.31, 29.59], [2.06, 8.43, 29.78], [1.9, 3.0, 31.75], [3.62, 1.08, 32.11], [0.02, 5.91, 31.88], [0.08, 10.54, 32.03], [2.02, 7.72, 32.15], [3.94, 14.67, 7.63], [1.97, 11.78, 7.81], [1.97, 16.48, 7.83], [1.97, 21.23, 7.83], [0.0, 19.38, 8.07], [0.0, 13.94, 9.98], [1.97, 12.09, 10.22], [1.97, 16.85, 10.22], [1.98, 21.53, 10.25], [3.94, 18.67, 10.45], [1.97, 14.77, 13.0], [0.0, 11.88, 13.24], [3.94, 16.59, 13.25], [3.94, 21.31, 13.26], [1.97, 19.46, 13.52], [1.97, 14.06, 15.4], [3.94, 12.22, 15.66], [3.94, 16.93, 15.67], [3.94, 21.65, 15.68], [1.97, 18.75, 15.92], [0.0, 14.88, 18.44], [1.97, 11.99, 18.68], [1.97, 16.71, 18.69], [1.97, 21.42, 18.7], [3.94, 19.57, 18.95], [3.94, 14.17, 20.84], [1.97, 12.33, 21.1], [1.97, 17.04, 21.1], [1.97, 21.76, 21.12], [3.94, 18.86, 21.35], [1.97, 15.0, 23.87], [0.0, 12.1, 24.11], [3.94, 16.82, 24.12], [3.94, 21.53, 24.13], [1.97, 19.69, 24.39], [1.97, 14.29, 26.27], [3.94, 12.44, 26.53], [3.94, 17.15, 26.54], [3.94, 21.87, 26.55], [1.97, 18.98, 26.79], [0.0, 15.13, 29.34], [2.08, 12.26, 29.67], [1.96, 16.95, 29.5], [1.77, 21.75, 29.58], [3.86, 19.87, 29.78], [0.08, 14.44, 31.75], [2.3, 12.51, 32.11], [1.95, 17.35, 31.88], [1.9, 21.98, 32.03], [3.9, 19.16, 32.15], [2.96, 1.3, 59.06], [0.99, 2.72, 59.56], [0.99, 5.61, 59.58], [0.99, 4.17, 58.46], [2.96, 4.18, 58.08], [0.99, 2.77, 56.73], [0.98, 5.59, 56.74], [0.99, 1.32, 55.5], [2.96, 4.18, 55.48], [2.96, 1.32, 55.29], [0.98, 2.75, 54.02], [0.99, 5.61, 54.01], [2.96, 4.18, 52.74], [2.96, 1.32, 52.56], [0.99, 4.18, 52.52], [0.99, 2.71, 51.3], [0.99, 22.8, 51.3], [2.96, 1.32, 49.96], [0.99, 1.32, 49.67], [0.99, 2.67, 48.38], [0.99, 22.84, 48.39], [2.96, 4.18, 48.22], [0.99, 1.32, 46.2], [2.96, 2.83, 46.04], [2.96, 5.53, 46.04], [2.96, 4.18, 44.76], [0.99, 4.18, 44.46], [2.96, 2.78, 43.12], [2.96, 5.57, 43.12], [2.96, 1.32, 41.91], [0.99, 4.18, 41.86], [0.99, 1.32, 41.68], [2.96, 2.75, 40.41], [2.96, 5.61, 40.41], [0.99, 4.18, 39.12], [0.99, 1.33, 38.95], [2.96, 4.18, 38.91], [2.96, 2.67, 37.74], [2.96, 22.74, 37.64], [0.99, 1.3, 36.34], [2.96, 1.4, 36.0], [2.98, 2.8, 34.82], [2.98, 22.85, 34.82], [0.99, 4.25, 34.52], [2.96, 18.46, 59.06], [0.99, 19.87, 59.56], [0.99, 22.77, 59.58], [0.99, 21.32, 58.46], [2.96, 21.33, 58.08], [0.99, 19.93, 56.73], [0.98, 22.75, 56.74], [0.99, 18.47, 55.5], [2.96, 21.33, 55.48], [2.96, 18.47, 55.29], [0.98, 19.91, 54.02], [0.99, 22.76, 54.01], [2.96, 21.33, 52.74], [2.96, 18.47, 52.56], [0.99, 21.33, 52.52], [0.99, 19.87, 51.3], [0.99, 17.08, 51.3], [2.96, 18.48, 49.96], [0.99, 18.47, 49.67], [0.99, 19.82, 48.38], [0.99, 17.12, 48.39], [2.96, 21.33, 48.22], [0.99, 18.47, 46.2], [2.96, 19.98, 46.04], [2.96, 22.68, 46.04], [2.96, 21.33, 44.76], [0.99, 21.33, 44.46], [2.96, 19.94, 43.12], [2.96, 22.73, 43.12], [2.96, 18.47, 41.91], [0.99, 21.33, 41.86], [0.99, 18.47, 41.68], [2.96, 19.91, 40.41], [2.96, 22.76, 40.41], [0.99, 21.35, 39.12], [0.99, 18.46, 38.95], [2.96, 21.33, 38.92], [2.96, 19.85, 37.74], [2.96, 17.08, 37.7], [0.99, 18.5, 36.36], [2.96, 18.48, 36.03], [2.95, 19.98, 34.97], [2.98, 17.14, 34.76], [1.0, 21.42, 35.42], [2.96, 12.74, 59.06], [0.99, 14.15, 59.56], [0.99, 17.05, 59.58], [0.99, 15.61, 58.46], [2.96, 15.61, 58.08], [0.99, 14.21, 56.73], [0.98, 17.03, 56.74], [0.99, 12.76, 55.5], [2.96, 15.61, 55.48], [2.96, 12.75, 55.29], [0.98, 14.19, 54.02], [0.99, 17.04, 54.01], [2.96, 15.61, 52.74], [2.96, 12.76, 52.56], [0.99, 15.61, 52.52], [0.99, 14.15, 51.3], [0.99, 11.36, 51.3], [2.96, 12.76, 49.96], [0.99, 12.76, 49.67], [0.99, 14.1, 48.38], [0.99, 11.4, 48.39], [2.96, 15.61, 48.22], [0.99, 12.75, 46.2], [2.96, 14.26, 46.04], [2.96, 16.96, 46.04], [2.96, 15.61, 44.76], [0.99, 15.61, 44.46], [2.96, 14.22, 43.12], [2.96, 17.01, 43.12], [2.96, 12.76, 41.91], [0.99, 15.61, 41.86], [0.99, 12.75, 41.68], [2.96, 14.19, 40.41], [2.96, 17.04, 40.41], [0.98, 15.61, 39.12], [0.98, 12.76, 38.95], [2.96, 15.62, 38.91], [2.95, 14.1, 37.74], [2.95, 11.3, 37.64], [0.98, 12.73, 36.34], [2.96, 12.84, 36.0], [2.94, 14.24, 34.82], [2.94, 11.42, 34.82], [0.98, 15.69, 34.52], [2.96, 7.02, 59.06], [0.99, 8.43, 59.56], [0.99, 11.33, 59.58], [0.99, 9.89, 58.46], [2.96, 9.89, 58.08], [0.99, 8.49, 56.73], [0.98, 11.31, 56.74], [0.99, 7.04, 55.5], [2.96, 9.9, 55.48], [2.96, 7.04, 55.29], [0.98, 8.47, 54.02], [0.99, 11.32, 54.01], [2.96, 9.9, 52.74], [2.96, 7.04, 52.56], [0.99, 9.9, 52.52], [0.99, 8.43, 51.3], [0.99, 5.64, 51.3], [2.96, 7.04, 49.96], [0.99, 7.04, 49.67], [0.99, 8.38, 48.38], [0.99, 5.69, 48.39], [2.96, 9.89, 48.22], [0.99, 7.04, 46.2], [2.96, 8.54, 46.04], [2.96, 11.24, 46.04], [2.96, 9.9, 44.76], [0.99, 9.9, 44.46], [2.96, 8.5, 43.12], [2.96, 11.29, 43.12], [2.96, 7.04, 41.91], [0.99, 9.9, 41.86], [0.99, 7.04, 41.68], [2.96, 8.47, 40.41], [2.96, 11.32, 40.41], [0.98, 9.91, 39.12], [0.99, 7.03, 38.95], [2.96, 9.9, 38.92], [2.96, 8.41, 37.74], [2.96, 5.64, 37.7], [0.99, 7.06, 36.36], [2.96, 7.04, 36.03], [2.96, 8.55, 34.97], [2.94, 5.7, 34.76], [0.98, 9.98, 35.42]], "largest_force_eV_per_A": 0.021}, "run_times": ["structure search with the learned potential PET-MAD and D3 (276 atoms): 1,030 s on 16 vCPUs (AMD EPYC).", "r²SCAN+rVV10 potentials and edges of a bulk crystal in our DFT code, 2 runs (10 to 22 atoms): 7 s each on 16 vCPUs (AMD EPYC).", "HSE06 band edges of a bulk crystal in our DFT code (10 atoms): 13 s on 16 vCPUs (AMD EPYC).", "HSE06 band edges of a bulk crystal in our DFT code (22 atoms): 16 s on 60 vCPUs (Intel Xeon).", "r²SCAN+rVV10 relaxation of a slab in our DFT code (276 atoms): 1,935 s on 60 vCPUs (Intel Xeon).", "r²SCAN+rVV10 single point of a slab in our DFT code (276 atoms): 510 s on 60 vCPUs (AMD EPYC).", "r²SCAN+rVV10 relaxation of a slab in our DFT code, 2 runs (100 to 176 atoms): 131 to 422 s each on 16 vCPUs (AMD EPYC).", "r²SCAN+rVV10 single point of a slab in our DFT code, 2 runs (100 to 176 atoms): 109 to 249 s each on 16 vCPUs (AMD EPYC, Intel Xeon)."]}